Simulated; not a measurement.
{"series": "Selective deposition: each precursor on a layer of pyridine on amorphous TiO₂ with 4.1 OH per nm²", "what_changes": "the precursor", "about": "These values are gathered from the members' own records, and the series may have further members that aren't given here. A pair of members is compared in the methods that have both. The methods disagree on it if two put it in opposite orders, each by more than any stated margin, and it's otherwise too close to tell if one is within that margin. Signs are counted likewise. A percentage is null where the mean size is within the margin. Agreement between methods doesn't show that they're right.", "quantities": [{"quantity": "the whole precursor's adsorption energy on the full layer, in eV", "methods_and_checks": ["Plane-wave PAW DFT on slabs in the DFT code. Learned potentials proposed the structures, r²SCAN+rVV10 converged them, and any other method is a single point on those. Energies have no zero-point terms. Each member has the fastest of its searched reactions, by transition-state theory at 250 °C and 10 Pa, so the sort can change along the series. A product can fall back until its by-product leaves, or until a further step uses it up, which is assumed to take a second. An H atom that splits off an arriving molecule on a metal is assumed not to return. The layer is one packing in a small periodic cell, on an ideal slab, and a missing molecule repeats in every cell. A real layer has a range of gaps, and boundaries and dirt, and can spread aside to make room. A co-reactant can also change it, as by hydrolysing a silane's remaining ligands. So these numbers don't say whether a real film grows. No barrier in a layer has been checked against a measurement. Forty cases on layers were searched again, from another seed and with twice the effort. In r²SCAN+rVV10, 76 bound states moved by 0.06 eV on average (5% of the binding), and three were lower by 0.2 to 0.9 eV. 126 reactions' tops moved by 0.15 eV (13% of their mean distance from the gas's level): 12 were lower by 0.2 to 1.3 eV, and 14 higher by 0.2 to 1.0. So the fastest rate at 250 °C moved over a hundredfold on 17 of 75 faces. Both searches share their potentials and their rules for sites, and can miss the same path. These are calculated steps on ideal slabs, and no forecast of whether or where a film grows, even where the methods agree. A rule that we built on such steps called 22 of 50 published cases of selective deposition rightly (44%), where always saying “no selectivity” gets 25."], "members": [{"member": "Hf(NMe₂)₄ [tetrakis(dimethylamido)hafnium]", "r²SCAN+rVV10": -1.87, "rev-vdW-DF2": -1.44, "optB88-vdW": -1.9, "HSE06-D3(BJ)": -1.84}, {"member": "Ru(EtCp)₂ [bis(ethylcyclopentadienyl)ruthenium]", "r²SCAN+rVV10": -0.98, "rev-vdW-DF2": -0.82, "optB88-vdW": -1.2, "HSE06-D3(BJ)": -1.13}, {"member": "Ru(tmm)(CO)₃ [tricarbonyl(trimethylenemethane)ruthenium]", "r²SCAN+rVV10": -0.75, "rev-vdW-DF2": -0.61, "optB88-vdW": -0.86, "HSE06-D3(BJ)": -0.84, "ωB97M-V": -0.79}]}, {"quantity": "the energy of the fastest reaction's top on the full layer, from the reactants, in eV", "methods_and_checks": ["Plane-wave PAW DFT on slabs in the DFT code. Learned potentials proposed the structures, r²SCAN+rVV10 converged them, and any other method is a single point on those. Energies have no zero-point terms. Each member has the fastest of its searched reactions, by transition-state theory at 250 °C and 10 Pa, so the sort can change along the series. A product can fall back until its by-product leaves, or until a further step uses it up, which is assumed to take a second. An H atom that splits off an arriving molecule on a metal is assumed not to return. The layer is one packing in a small periodic cell, on an ideal slab, and a missing molecule repeats in every cell. A real layer has a range of gaps, and boundaries and dirt, and can spread aside to make room. A co-reactant can also change it, as by hydrolysing a silane's remaining ligands. So these numbers don't say whether a real film grows. No barrier in a layer has been checked against a measurement. Forty cases on layers were searched again, from another seed and with twice the effort. In r²SCAN+rVV10, 76 bound states moved by 0.06 eV on average (5% of the binding), and three were lower by 0.2 to 0.9 eV. 126 reactions' tops moved by 0.15 eV (13% of their mean distance from the gas's level): 12 were lower by 0.2 to 1.3 eV, and 14 higher by 0.2 to 1.0. So the fastest rate at 250 °C moved over a hundredfold on 17 of 75 faces. Both searches share their potentials and their rules for sites, and can miss the same path. These are calculated steps on ideal slabs, and no forecast of whether or where a film grows, even where the methods agree. A rule that we built on such steps called 22 of 50 published cases of selective deposition rightly (44%), where always saying “no selectivity” gets 25."], "members": [{"member": "Hf(NMe₂)₄ [tetrakis(dimethylamido)hafnium]", "note": "O–H* + Hf(NMe₂)₄ → O–Hf(NMe₂)₃* + HNMe₂. Its top is a constrained structure, and no saddle. Somewhere on its path other bonds changed too, or an inhibitor was pushed up.", "r²SCAN+rVV10": -1.35, "rev-vdW-DF2": -0.85, "optB88-vdW": -1.26, "HSE06-D3(BJ)": -1.33}, {"member": "Ru(EtCp)₂ [bis(ethylcyclopentadienyl)ruthenium]", "note": "O–H* + Ru(EtCp)₂ → O–Ru(EtCp)* + EtCpH. Somewhere on its path other bonds changed too, or an inhibitor was pushed up.", "r²SCAN+rVV10": 1.32, "rev-vdW-DF2": 1.46, "optB88-vdW": 0.98, "HSE06-D3(BJ)": 1.53}, {"member": "Ru(tmm)(CO)₃ [tricarbonyl(trimethylenemethane)ruthenium]", "note": "O–H* + Ru(tmm)(CO)₃ → O–Ru(CO)₃(tmm·H)*. Somewhere on its path other bonds changed too, or an inhibitor was pushed up.", "r²SCAN+rVV10": 0.28, "rev-vdW-DF2": 0.42, "optB88-vdW": 0.14, "HSE06-D3(BJ)": 0.31, "ωB97M-V": 0.46}]}, {"quantity": "the whole precursor's adsorption energy on the layer with one molecule missing, in eV", "methods_and_checks": ["Plane-wave PAW DFT on slabs in the DFT code. Learned potentials proposed the structures, r²SCAN+rVV10 converged them, and any other method is a single point on those. Energies have no zero-point terms. Each member has the fastest of its searched reactions, by transition-state theory at 250 °C and 10 Pa, so the sort can change along the series. A product can fall back until its by-product leaves, or until a further step uses it up, which is assumed to take a second. An H atom that splits off an arriving molecule on a metal is assumed not to return. The layer is one packing in a small periodic cell, on an ideal slab, and a missing molecule repeats in every cell. A real layer has a range of gaps, and boundaries and dirt, and can spread aside to make room. A co-reactant can also change it, as by hydrolysing a silane's remaining ligands. So these numbers don't say whether a real film grows. No barrier in a layer has been checked against a measurement. Forty cases on layers were searched again, from another seed and with twice the effort. In r²SCAN+rVV10, 76 bound states moved by 0.06 eV on average (5% of the binding), and three were lower by 0.2 to 0.9 eV. 126 reactions' tops moved by 0.15 eV (13% of their mean distance from the gas's level): 12 were lower by 0.2 to 1.3 eV, and 14 higher by 0.2 to 1.0. So the fastest rate at 250 °C moved over a hundredfold on 17 of 75 faces. Both searches share their potentials and their rules for sites, and can miss the same path. These are calculated steps on ideal slabs, and no forecast of whether or where a film grows, even where the methods agree. A rule that we built on such steps called 22 of 50 published cases of selective deposition rightly (44%), where always saying “no selectivity” gets 25."], "members": [{"member": "Hf(NMe₂)₄ [tetrakis(dimethylamido)hafnium]", "r²SCAN+rVV10": -2.31, "rev-vdW-DF2": -1.79, "optB88-vdW": -2.25, "HSE06-D3(BJ)": -2.37}, {"member": "Ru(EtCp)₂ [bis(ethylcyclopentadienyl)ruthenium]", "r²SCAN+rVV10": -1.0, "rev-vdW-DF2": -0.81, "optB88-vdW": -1.14, "HSE06-D3(BJ)": -1.13}, {"member": "Ru(tmm)(CO)₃ [tricarbonyl(trimethylenemethane)ruthenium]", "r²SCAN+rVV10": -0.69, "rev-vdW-DF2": -0.56, "optB88-vdW": -0.81, "HSE06-D3(BJ)": -0.78, "ωB97M-V": -0.69}]}, {"quantity": "the energy of the fastest reaction's top on the layer with one molecule missing, from the reactants, in eV", "methods_and_checks": ["Plane-wave PAW DFT on slabs in the DFT code. Learned potentials proposed the structures, r²SCAN+rVV10 converged them, and any other method is a single point on those. Energies have no zero-point terms. Each member has the fastest of its searched reactions, by transition-state theory at 250 °C and 10 Pa, so the sort can change along the series. A product can fall back until its by-product leaves, or until a further step uses it up, which is assumed to take a second. An H atom that splits off an arriving molecule on a metal is assumed not to return. The layer is one packing in a small periodic cell, on an ideal slab, and a missing molecule repeats in every cell. A real layer has a range of gaps, and boundaries and dirt, and can spread aside to make room. A co-reactant can also change it, as by hydrolysing a silane's remaining ligands. So these numbers don't say whether a real film grows. No barrier in a layer has been checked against a measurement. Forty cases on layers were searched again, from another seed and with twice the effort. In r²SCAN+rVV10, 76 bound states moved by 0.06 eV on average (5% of the binding), and three were lower by 0.2 to 0.9 eV. 126 reactions' tops moved by 0.15 eV (13% of their mean distance from the gas's level): 12 were lower by 0.2 to 1.3 eV, and 14 higher by 0.2 to 1.0. So the fastest rate at 250 °C moved over a hundredfold on 17 of 75 faces. Both searches share their potentials and their rules for sites, and can miss the same path. These are calculated steps on ideal slabs, and no forecast of whether or where a film grows, even where the methods agree. A rule that we built on such steps called 22 of 50 published cases of selective deposition rightly (44%), where always saying “no selectivity” gets 25."], "members": [{"member": "Hf(NMe₂)₄ [tetrakis(dimethylamido)hafnium]", "note": "O–H* + Hf(NMe₂)₄ → O–Hf(NMe₂)₃* + HNMe₂. Its top is a constrained structure, and no saddle.", "r²SCAN+rVV10": -2.27, "rev-vdW-DF2": -1.82, "optB88-vdW": -2.24, "HSE06-D3(BJ)": -2.3}, {"member": "Ru(EtCp)₂ [bis(ethylcyclopentadienyl)ruthenium]", "note": "O–H* + Ru(EtCp)₂ → O–Ru(EtCp)* + EtCpH.", "r²SCAN+rVV10": 0.84, "rev-vdW-DF2": 1.01, "optB88-vdW": 0.56, "HSE06-D3(BJ)": 0.9}, {"member": "Ru(tmm)(CO)₃ [tricarbonyl(trimethylenemethane)ruthenium]", "note": "O–H* + Ru(tmm)(CO)₃ → O–Ru(CO)₃(tmm·H)*.", "r²SCAN+rVV10": 0.21, "rev-vdW-DF2": 0.33, "optB88-vdW": 0.02, "HSE06-D3(BJ)": 0.21, "ωB97M-V": 0.45}]}]}